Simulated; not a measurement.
{"material": "amorphous Ge₂₉Si₁₀S₄₀.₃Se₂₀.₇", "family": "chalcogenide glasses", "design": {"Ge": 29, "As": 0, "Sb": 0, "Si": 10, "Ga": 0, "chalcogens": {"S": 66, "Se": 34}}, "nominal_atomic_percent": {"Ge": 29, "Si": 10, "S": 40.26, "Se": 20.74}, "method": "One small cell of this glass, which a learned potential quenched from the melt. r²SCAN-D3 in the DFT code relaxed the atoms without spin, in a cell whose volume the potential had set, and HSE06 was run on the result. A gap lies between a cell's highest filled and lowest empty levels at Γ. The gap without tail states leaves about four orbitals per hundred atoms out of each band. The formation energy is from the elements' crystals, with no correction. The quench is many orders of magnitude faster than any real melt's, and the glass has no hydrogen or pores, so a deposited film may be denser or lighter. This composition may crystallise or unmix when it is really melted. In tests r²SCAN-D3 lowered the potential's resting cells by 20 to 75 meV/atom, so the potential's structures are approximate.", "check_against_measurements": "None of these values has been checked against measurements.", "atoms_in_the_cell": {"Ge": 23, "S": 32, "Se": 17, "Si": 8}, "shows_crystalline_order": false, "formation_energy_ev_per_atom": -0.326, "r2scan_gap_ev": 0.853, "r2scan_gap_without_tail_states_ev": 1.91, "hse06_gap_ev": 1.218, "hse06_gap_without_tail_states_ev": 2.47, "relaxation": {"converged": true, "steps": 21, "energy_change_ev": -2.458, "largest_force_left_ev_per_angstrom": 0.046}, "structure_from_the_learned_potential": {"cubic_cell_side_angstrom": 13.024, "positions_angstrom": {"Ge": [[3.435, 5.374, 10.417], [2.739, 7.994, 4.156], [6.94, 1.161, 4.283], [10.401, 12.873, 7.48], [1.298, 3.625, 12.593], [2.329, 6.136, 1.666], [4.557, 3.451, 4.364], [3.197, 11.851, 8.05], [11.171, 3.104, 8.617], [2.02, 7.484, 7.549], [3.514, 10.972, 1.869], [6.82, 5.759, 1.816], [11.548, 5.373, 7.424], [6.012, 7.127, 8.437], [11.861, 1.634, 12.574], [9.068, 5.557, 9.737], [9.732, 6.332, 0.187], [2.81, 8.83, 10.658], [0.581, 1.537, 9.408], [6.379, 11.8, 4.635], [4.33, 1.943, 9.919], [9.102, 3.957, 3.152], [10.201, 6.351, 5.4]], "S": [[1.278, 4.824, 10.698], [12.59, 0.264, 6.664], [5.632, 7.68, 6.158], [7.202, 9.784, 3.949], [4.184, 0.276, 11.437], [9.808, 11.735, 5.465], [2.112, 10.289, 12.31], [7.04, 11.149, 11.028], [0.861, 7.053, 0.236], [1.772, 10.637, 6.575], [12.462, 3.616, 0.744], [4.092, 11.871, 4.224], [1.141, 12.104, 9.489], [7.559, 1.08, 12.307], [2.599, 0.08, 1.55], [1.38, 6.141, 3.645], [5.491, 1.814, 2.558], [12.227, 12.904, 1.161], [6.222, 1.037, 9.053], [1.04, 8.007, 9.643], [4.922, 3.811, 10.984], [7.371, 5.048, 4.028], [1.225, 1.49, 11.812], [6.249, 11.161, 6.811], [9.904, 3.607, 10.475], [3.852, 5.859, 8.262], [11.006, 4.993, 3.669], [8.675, 8.751, 7.111], [8.965, 11.416, 1.068], [10.396, 12.147, 11.255], [3.023, 4.144, 0.903], [2.661, 2.038, 4.424]], "Se": [[2.696, 2.181, 8.264], [0.804, 5.398, 6.904], [8.42, 7.602, 1.806], [11.55, 10.092, 8.213], [8.621, 4.042, 0.791], [9.185, 1.643, 3.667], [11.38, 8.457, 4.799], [9.515, 2.152, 7.2], [4.179, 7.548, 2.143], [4.302, 9.943, 9.24], [8.008, 6.755, 11.433], [11.662, 9.355, 0.171], [4.187, 7.208, 11.697], [5.927, 2.275, 6.065], [7.537, 5.147, 7.981], [10.995, 6.867, 9.188], [1.319, 9.884, 2.755]], "Si": [[0.874, 9.156, 0.625], [10.952, 11.532, 0.226], [10.335, 9.854, 6.259], [0.213, 11.543, 7.636], [6.242, 0.091, 10.951], [6.923, 9.31, 6.006], [8.48, 12.196, 12.188], [3.709, 0.726, 3.184]]}}, "structure_relaxed_by_dft": {"cubic_cell_side_angstrom": 13.024, "positions_angstrom": {"Ge": [[3.454, 5.35, 10.309], [3.03, 7.845, 4.293], [6.677, 1.326, 4.336], [10.81, 12.734, 6.875], [1.281, 3.603, 12.51], [2.473, 5.98, 1.747], [4.188, 3.48, 4.195], [3.437, 11.878, 8.08], [11.062, 3.045, 8.659], [2.029, 7.301, 7.406], [3.73, 10.901, 1.685], [6.738, 6.232, 2.201], [11.474, 5.376, 7.248], [6.046, 7.12, 8.506], [11.911, 1.479, 12.477], [9.013, 5.598, 9.661], [9.501, 6.3, 0.201], [2.728, 8.833, 10.599], [0.759, 1.695, 9.449], [6.255, 11.953, 4.756], [4.512, 1.999, 9.918], [8.63, 4.108, 3.215], [9.817, 6.375, 5.364]], "S": [[1.29, 4.825, 10.632], [12.853, 0.387, 6.315], [5.62, 7.868, 6.239], [7.108, 10.022, 4.01], [4.431, 0.425, 11.522], [9.916, 11.65, 5.137], [1.963, 10.164, 12.329], [7.155, 11.17, 10.965], [0.917, 6.898, 0.415], [1.97, 10.591, 6.593], [12.43, 3.548, 0.576], [4.071, 11.83, 4.117], [1.14, 12.292, 9.388], [7.91, 1.015, 12.279], [2.563, 12.925, 1.452], [1.745, 5.949, 3.819], [5.293, 1.772, 2.565], [12.164, 12.956, 1.247], [6.432, 1.211, 9.071], [1.037, 8.069, 9.445], [4.994, 3.903, 10.973], [6.946, 5.237, 4.204], [1.361, 1.47, 11.736], [6.317, 11.39, 6.912], [9.727, 3.572, 10.405], [3.894, 5.838, 8.159], [10.568, 5.064, 3.511], [8.712, 8.911, 7.137], [8.988, 11.316, 1.126], [10.6, 11.739, 11.363], [3.031, 4.017, 0.86], [2.36, 1.972, 4.3]], "Se": [[2.845, 2.281, 8.309], [0.779, 5.171, 7.039], [8.183, 7.928, 1.646], [11.488, 10.629, 8.024], [7.717, 4.378, 0.956], [8.89, 1.808, 3.722], [11.508, 8.275, 4.924], [9.586, 1.133, 8.207], [4.521, 7.317, 1.989], [4.339, 10.03, 9.444], [7.998, 6.859, 11.359], [11.66, 9.241, 0.81], [4.118, 7.184, 11.613], [5.671, 2.455, 6.055], [7.555, 5.172, 7.88], [11.05, 6.715, 9.164], [1.723, 9.686, 2.784]], "Si": [[0.898, 8.992, 0.758], [11.03, 11.411, 0.425], [10.366, 9.77, 6.092], [0.492, 11.717, 7.444], [6.468, 0.172, 10.936], [6.921, 9.479, 6.079], [8.657, 12.049, 12.186], [3.472, 0.664, 3.148]]}}, "run_times": ["a learned potential's quench at 0.5 K/ps in LAMMPS, 4 melts to a run, 4 runs (400 atoms): 6,481 to 8,647 s each on 4 vCPUs (AMD EPYC).", "a learned potential's quench of 6 small cells in LAMMPS (80 atoms): 284 s on 4 vCPUs (AMD EPYC).", "r²SCAN-D3 relaxation, 6 runs (79 to 82 atoms): 70 to 282 s each on 16 vCPUs (AMD EPYC).", "r²SCAN-D3 single point, 6 runs (79 to 82 atoms): 8 to 25 s each on 16 vCPUs (AMD EPYC, Intel Xeon).", "HSE06 single point, 6 runs (79 to 82 atoms): 19 to 33 s each on 16 vCPUs (AMD EPYC)."]}